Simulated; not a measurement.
{"material": "P-3m1 BaMg₂Sb₂(10-11) on P6₃mc BeO(11-20)", "family": "junctions of semiconductors and insulators", "design": {"substrate": "BeO", "film": "BaMg2Sb2", "fit": 1}, "method": "One abrupt interface between two stoichiometric slabs in vacuum, at 0 K, with the film strained to the substrate. Indices are on the axes of each space group's standard setting. Each crystal was relaxed beforehand in r²SCAN+rVV10 in VASP. The learned potential PET-MAD ranked its faces and endings, and with D3 chose the arrangement, and but for magnetic metals and some other magnets set the film's thinning and inner displacements and each slab's far face, which DFT holds as they are. r²SCAN+rVV10 in our DFT code (PAW, 480 eV, dipole correction) relaxed up to 6 Å on each side of the interface, and the same atoms of each slab alone, for up to three pairs of endings. The values are those of the pair with the highest work of separation less the cost of its two cuts, which is the potential's less what the bare slabs gain in DFT. Band edges are those of the unstrained bulk crystals in HSE06, plus any spin–orbit shift from r²SCAN in VASP, lined up by the atoms' potentials in each slab's middle, and followed to the interface along any field there.", "check_against_measurements": {"summary": "The valence offsets were compared with published measurements on 103 pairs, whatever face was measured, and the conduction offsets on 40, many of them derived from measured gaps. They were 0.91 and 0.93 eV off (root mean square). Half of the valence offsets were within 0.38 eV, but 19 missed by over 1 eV, and the worst by 3.9 eV. Sorted afterwards, those with a face that is said to be made neutral by a partly filled plane, or with a warning of a field, did no better than predicting no change, and those with a gap of over 6 eV were about 1.2 eV off. The work and the dipole are unchecked. About a fifth of the library was added after this comparison: most of its magnets, ordered alloys and semimetals, every crystal of over 24 atoms, and those with Pr, Nd or a noble gas.", "properties": {"valence offset": {"bar": "missed, with a mean error in a change of 0.92 eV, against a bar of 0.35 and 1.76 for predicting no change", "least_change_taken_as_resolved": "0.95 eV"}, "conduction offset": {"bar": "missed, with a mean error in a change of 0.70 eV, against a bar of 0.35 and 1.42 for predicting no change", "least_change_taken_as_resolved": "0.95 eV"}}}, "warnings": ["Nothing tests how far the two crystals would react in time, or whether this interface could be grown. Other faces, endings or oxygen contents can give very different values."], "substrate": {"formula": "BeO", "space_group": "P6_3mc", "lattice_lengths_A": [2.689, 2.689, 4.366], "face": "(11-20)", "cells_in_the_ending": 1, "outer_planes_before_relaxing": "Be₂O₂, Be₂O₂ at 1.3 Å, Be₂O₂ at 2.7 Å", "on_the_relaxed_bare_face": "each element's outermost atom lies at a depth of 0.0 Å for O and 0.2 Å for Be", "hse06_gap_eV": 9.59, "r2scan_rvv10_gap_without_spin_orbit_coupling_eV": 8.51, "spin_orbit_coupling_included": false, "bare_ionisation_energy_eV": 8.56, "bare_electron_affinity_eV": -1.03}, "film": {"formula": "BaMg2Sb2", "space_group": "P-3m1", "lattice_lengths_A": [4.776, 4.776, 8.149], "face": "(10-11)", "cells_in_the_ending": 1, "outer_planes_before_relaxing": "Mg, BaSb at 1.0 Å, Sb at 1.3 Å, Mg at 2.1 Å", "on_the_relaxed_bare_face": "each element's outermost atom lies at a depth of 0.0 Å for Mg, 0.4 Å for Sb and 0.7 Å for Ba", "note": "The lattice lengths are the unstrained crystal's, and the bare levels the strained film's.", "hse06_gap_eV": 1.17, "r2scan_rvv10_gap_without_spin_orbit_coupling_eV": 1.16, "spin_orbit_coupling_included": true, "bare_ionisation_energy_eV": 3.57, "bare_electron_affinity_eV": 2.4}, "fit": "2 cells of BaMg₂Sb₂(10-11) on 4 of BeO(11-20), with [1-210] along [1-100], in 81.3 Å² and 252 atoms; the film is strained by −2.5% and −4.4% in the plane and +1.4% along its normal", "values": {"valence_offset_eV": 5.4, "conduction_offset_eV": -3.02, "work_of_separation_J_per_m2": 0.35, "shortest_distance_across_A": 2.25, "interface_dipole_eV": 0.41, "alignment": "straddling (type I), with the lower conduction edge in BaMg₂Sb₂ and the higher valence edge in BaMg₂Sb₂"}, "standard_errors": {}, "definitions": {"valence_offset_eV": "The film's valence edge less the substrate's.", "conduction_offset_eV": "The film's conduction edge less the substrate's.", "work_of_separation_J_per_m2": "The energy to part the interface into two relaxed slabs, with the film still strained.", "shortest_distance_across_A": "The shortest distance between an atom of the substrate and one of the film.", "interface_dipole_eV": "How far joining raises the film's levels against the substrate's, from where a common vacuum level puts them."}, "search": ["the learned potential PET-MAD, with D3's dispersion, relaxed 32 placings, and has a work of separation of 0.62 J/m² for this one", "BeO ends, before relaxing and in one cell of its face, in Be₂O₂, Be₂O₂ at 1.3 Å, Be₂O₂ at 2.7 Å", "BaMg₂Sb₂ ends, before relaxing and in one cell of its face, in Mg, BaSb at 1.0 Å, Sb at 1.3 Å, Mg at 2.1 Å"], "other_endings": [], "bonding": "shortest distance across 2.25 Å (Mg–O, the film's atom first); contacts within 1.17 times their covalent radii and 0.7 Å of both atoms' shortest: Mg–O 2.5 per nm² at 2.25–2.32 Å, Mg–Be 1.2 per nm² at 2.69 Å, Ba–O 1.2 per nm² at 3.08 Å, Ba–Be 1.2 per nm² at 3.33 Å", "structure": {"cell_A": [[0.0, 4.657, 0.0], [-17.465, 0.0, 0.0], [0.0, 0.0, 50.4]], "symbols": "Be Be O O Be Be O O Be Be O O Be Be O O Be Be O O Be Be O O Be Be O O Be Be O O Be Be O O Be Be O O Be Be O O Be Be O O Be Be O O Be Be O O Be Be O O Be Be O O Be Be O O Be Be O O Be Be O O Be Be O O Be Be O O Be Be O O Be Be O O Be Be O O Be Be O O Be Be O O Be Be O O Be Be O O Be Be O O Be Be O O Be Be O O Be Be O O Be Be O O Be Be O O Be Be O O Be Be O O Be Be O O Be Be O O Be Be O O Be Be O O Be Be O O Be Be O O Be Be O O Be Be O O Be Be O O Be Be O O Be Be O O Be Be O O Mg Sb Ba Sb Mg Mg Sb Ba Sb Mg Mg Sb Ba Sb Mg Mg Sb Ba Sb Mg Mg Sb Ba Sb Mg Mg Sb Ba Sb Mg Mg Sb Ba Sb Mg Mg Sb Ba Sb Mg Mg Sb Ba Sb Mg Mg Sb Ba Sb Mg Mg Sb Ba Sb Mg Mg Sb Ba Sb Mg", "substrate_atoms": 192, "positions_from_the_learned_potential_A": [[-8.84, 0.61, 6.72], [-11.02, 4.05, 6.72], [-10.34, 0.76, 6.54], [-12.53, 3.9, 6.54], [-8.73, 3.09, 7.8], [-10.91, 1.57, 7.8], [-10.38, 3.11, 7.83], [-12.56, 1.55, 7.84], [-8.74, 0.77, 9.21], [-10.92, 3.89, 9.21], [-10.38, 0.78, 9.19], [-12.57, 3.88, 9.19], [-8.73, 3.1, 10.53], [-10.92, 1.55, 10.53], [-10.38, 3.1, 10.53], [-12.57, 1.55, 10.53], [-8.73, 0.78, 11.88], [-10.92, 3.88, 11.88], [-10.38, 0.78, 11.88], [-12.57, 3.88, 11.88], [-8.73, 3.1, 13.22], [-10.92, 1.55, 13.22], [-10.38, 3.1, 13.22], [-12.57, 1.55, 13.22], [-8.73, 0.78, 14.56], [-10.92, 3.88, 14.56], [-10.38, 0.78, 14.56], [-12.57, 3.88, 14.56], [-8.73, 3.1, 15.91], [-10.92, 1.55, 15.91], [-10.38, 3.1, 15.91], [-12.57, 1.55, 15.91], [-8.73, 0.77, 17.23], [-10.92, 3.88, 17.21], [-10.37, 0.77, 17.25], [-12.56, 3.88, 17.25], [-8.74, 3.1, 18.54], [-10.92, 1.55, 18.52], [-10.38, 3.09, 18.55], [-12.56, 1.54, 18.59], [-8.75, 0.75, 19.96], [-10.93, 3.87, 19.89], [-10.38, 0.74, 19.92], [-12.56, 3.86, 19.91], [-8.88, 2.94, 21.0], [-11.07, 1.69, 20.97], [-10.37, 3.02, 21.11], [-12.56, 1.55, 21.26], [-4.47, 0.61, 6.72], [-6.66, 4.05, 6.72], [-5.98, 0.76, 6.54], [-8.16, 3.9, 6.54], [-4.36, 3.09, 7.8], [-6.55, 1.57, 7.8], [-6.01, 3.11, 7.83], [-8.19, 1.55, 7.84], [-4.37, 0.77, 9.21], [-6.55, 3.89, 9.21], [-6.02, 0.78, 9.19], [-8.2, 3.88, 9.19], [-4.37, 3.1, 10.53], [-6.55, 1.55, 10.53], [-6.02, 3.1, 10.53], [-8.2, 1.55, 10.53], [-4.37, 0.78, 11.88], [-6.55, 3.88, 11.88], [-6.02, 0.78, 11.88], [-8.2, 3.88, 11.88], [-4.37, 3.1, 13.22], [-6.55, 1.55, 13.22], [-6.02, 3.1, 13.22], [-8.2, 1.55, 13.22], [-4.37, 0.78, 14.56], [-6.55, 3.88, 14.56], [-6.02, 0.78, 14.56], [-8.2, 3.88, 14.56], [-4.37, 3.1, 15.91], [-6.55, 1.55, 15.91], [-6.02, 3.1, 15.91], [-8.2, 1.55, 15.91], [-4.36, 0.78, 17.24], [-6.54, 3.89, 17.24], [-6.01, 0.78, 17.28], [-8.18, 3.88, 17.26], [-4.36, 3.11, 18.55], [-6.55, 1.57, 18.59], [-6.0, 3.12, 18.63], [-8.19, 1.55, 18.63], [-4.35, 0.78, 19.98], [-6.54, 3.91, 19.99], [-6.02, 0.8, 20.02], [-8.18, 3.88, 19.97], [-4.5, 2.92, 20.94], [-6.67, 1.72, 21.16], [-5.97, 3.09, 21.3], [-8.23, 1.57, 21.36], [-0.11, 0.61, 6.72], [-2.29, 4.05, 6.72], [-1.61, 0.76, 6.54], [-3.79, 3.9, 6.54], [-17.46, 3.09, 7.8], [-2.18, 1.57, 7.8], [-1.65, 3.11, 7.83], [-3.83, 1.55, 7.84], [-0.0, 0.77, 9.21], [-2.19, 3.89, 9.21], [-1.65, 0.78, 9.19], [-3.83, 3.88, 9.19], [-0.0, 3.1, 10.53], [-2.18, 1.55, 10.53], [-1.65, 3.1, 10.53], [-3.83, 1.55, 10.53], [-0.0, 0.78, 11.88], [-2.18, 3.88, 11.88], [-1.65, 0.78, 11.88], [-3.83, 3.88, 11.88], [-0.0, 3.1, 13.22], [-2.18, 1.55, 13.22], [-1.65, 3.1, 13.22], [-3.83, 1.55, 13.22], [-0.0, 0.78, 14.56], [-2.18, 3.88, 14.56], [-1.65, 0.78, 14.56], [-3.83, 3.88, 14.56], [-0.0, 3.1, 15.91], [-2.18, 1.55, 15.91], [-1.65, 3.1, 15.91], [-3.83, 1.55, 15.91], [-0.01, 0.78, 17.23], [-2.18, 3.89, 17.24], [-1.65, 0.78, 17.28], [-3.83, 3.89, 17.26], [-0.0, 3.1, 18.53], [-2.19, 1.56, 18.61], [-1.64, 3.12, 18.64], [-3.84, 1.56, 18.61], [-17.46, 0.75, 19.95], [-2.15, 3.91, 20.01], [-1.64, 0.8, 20.02], [-3.81, 3.9, 19.96], [-0.05, 2.9, 20.94], [-2.24, 1.68, 21.26], [-1.52, 3.12, 21.35], [-3.79, 1.62, 21.25], [-13.21, 0.61, 6.72], [-15.39, 4.05, 6.72], [-14.71, 0.76, 6.54], [-16.89, 3.9, 6.54], [-13.1, 3.09, 7.8], [-15.28, 1.57, 7.8], [-14.74, 3.11, 7.83], [-16.93, 1.55, 7.84], [-13.1, 0.77, 9.21], [-15.29, 3.89, 9.21], [-14.75, 0.78, 9.19], [-16.93, 3.88, 9.19], [-13.1, 3.1, 10.53], [-15.28, 1.55, 10.53], [-14.75, 3.1, 10.53], [-16.93, 1.55, 10.53], [-13.1, 0.78, 11.88], [-15.28, 3.88, 11.88], [-14.75, 0.78, 11.88], [-16.93, 3.88, 11.88], [-13.1, 3.1, 13.22], [-15.28, 1.55, 13.22], [-14.75, 3.1, 13.22], [-16.93, 1.55, 13.22], [-13.1, 0.78, 14.56], [-15.28, 3.88, 14.56], [-14.75, 0.78, 14.56], [-16.93, 3.88, 14.56], [-13.1, 3.1, 15.91], [-15.28, 1.55, 15.91], [-14.75, 3.1, 15.91], [-16.93, 1.55, 15.91], [-13.11, 0.77, 17.22], [-15.29, 3.88, 17.22], [-14.74, 0.77, 17.25], [-16.93, 3.88, 17.25], [-13.12, 3.09, 18.52], [-15.29, 1.55, 18.54], [-14.75, 3.09, 18.57], [-16.94, 1.55, 18.58], [-13.11, 0.73, 19.93], [-15.27, 3.88, 19.94], [-14.73, 0.75, 19.92], [-16.91, 3.88, 19.91], [-13.21, 2.91, 20.97], [-15.39, 1.71, 21.0], [-14.69, 3.05, 21.2], [-16.88, 1.56, 21.2], [-8.59, 3.57, 43.86], [-7.2, 1.24, 43.42], [-4.73, 3.57, 43.15], [-11.07, 3.58, 42.8], [-9.71, 1.25, 41.91], [-6.74, 1.25, 40.51], [-5.36, 3.58, 39.66], [-11.64, 3.58, 39.35], [-9.18, 1.24, 39.09], [-7.82, 3.57, 38.22], [-4.93, 3.59, 36.74], [-12.3, 3.58, 35.88], [-9.85, 1.25, 35.61], [-7.4, 3.57, 35.35], [-6.03, 1.24, 34.49], [-11.87, 3.59, 33.0], [-10.51, 1.26, 32.14], [-8.06, 3.58, 31.87], [-5.61, 1.24, 31.61], [-12.98, 1.24, 30.75], [-10.09, 1.26, 29.26], [-8.72, 3.58, 28.4], [-6.26, 1.24, 28.15], [-12.54, 1.28, 27.85], [-11.16, 3.62, 26.95], [-8.22, 3.56, 25.58], [-6.8, 1.21, 24.83], [-13.17, 1.3, 24.14], [-10.64, 3.67, 24.14], [-9.09, 1.31, 23.39], [-17.32, 1.25, 43.86], [-15.93, 3.57, 43.42], [-13.46, 1.25, 43.15], [-2.34, 1.25, 42.8], [-0.98, 3.58, 41.91], [-15.48, 3.57, 40.51], [-14.09, 1.25, 39.66], [-2.9, 1.25, 39.35], [-0.45, 3.57, 39.09], [-16.55, 1.24, 38.22], [-13.66, 1.26, 36.74], [-3.57, 1.26, 35.88], [-1.12, 3.58, 35.61], [-16.13, 1.24, 35.35], [-14.77, 3.57, 34.49], [-3.14, 1.26, 33.0], [-1.78, 3.58, 32.14], [-16.79, 1.25, 31.87], [-14.34, 3.57, 31.61], [-4.24, 3.57, 30.75], [-1.35, 3.59, 29.26], [-17.46, 1.26, 28.4], [-15.02, 3.59, 27.98], [-3.82, 3.56, 27.88], [-2.47, 1.23, 27.02], [-17.02, 1.27, 25.46], [-15.73, 3.61, 24.56], [-4.59, 3.53, 24.14], [-2.13, 1.18, 24.21], [-0.89, 3.52, 23.43]], "relaxed_positions_A": [[-8.84, 0.61, 6.72], [-11.02, 4.05, 6.72], [-10.34, 0.76, 6.54], [-12.53, 3.9, 6.54], [-8.73, 3.09, 7.8], [-10.91, 1.57, 7.8], [-10.38, 3.11, 7.83], [-12.56, 1.55, 7.84], [-8.74, 0.77, 9.21], [-10.92, 3.89, 9.21], [-10.38, 0.78, 9.19], [-12.57, 3.88, 9.19], [-8.73, 3.1, 10.53], [-10.92, 1.55, 10.53], [-10.38, 3.1, 10.53], [-12.57, 1.55, 10.53], [-8.73, 0.78, 11.88], [-10.92, 3.88, 11.88], [-10.38, 0.78, 11.88], [-12.57, 3.88, 11.88], [-8.73, 3.1, 13.22], [-10.92, 1.55, 13.22], [-10.38, 3.1, 13.22], [-12.57, 1.55, 13.22], [-8.73, 0.78, 14.56], [-10.92, 3.88, 14.56], [-10.38, 0.78, 14.56], [-12.57, 3.88, 14.56], [-8.73, 3.1, 15.91], [-10.92, 1.55, 15.91], [-10.38, 3.1, 15.91], [-12.57, 1.55, 15.91], [-8.72, 0.78, 17.26], [-10.92, 3.88, 17.23], [-10.37, 0.77, 17.24], [-12.56, 3.88, 17.24], [-8.73, 3.1, 18.57], [-10.91, 1.55, 18.55], [-10.38, 3.1, 18.54], [-12.56, 1.54, 18.58], [-8.75, 0.76, 19.99], [-10.93, 3.87, 19.9], [-10.39, 0.74, 19.92], [-12.57, 3.87, 19.91], [-8.87, 2.97, 21.06], [-11.05, 1.66, 21.04], [-10.37, 3.02, 21.08], [-12.56, 1.54, 21.26], [-4.47, 0.61, 6.72], [-6.66, 4.05, 6.72], [-5.98, 0.76, 6.54], [-8.16, 3.9, 6.54], [-4.36, 3.09, 7.8], [-6.55, 1.57, 7.8], [-6.01, 3.11, 7.83], [-8.19, 1.55, 7.84], [-4.37, 0.77, 9.21], [-6.55, 3.89, 9.21], [-6.02, 0.78, 9.19], [-8.2, 3.88, 9.19], [-4.37, 3.1, 10.53], [-6.55, 1.55, 10.53], [-6.02, 3.1, 10.53], [-8.2, 1.55, 10.53], [-4.37, 0.78, 11.88], [-6.55, 3.88, 11.88], [-6.02, 0.78, 11.88], [-8.2, 3.88, 11.88], [-4.37, 3.1, 13.22], [-6.55, 1.55, 13.22], [-6.02, 3.1, 13.22], [-8.2, 1.55, 13.22], [-4.37, 0.78, 14.56], [-6.55, 3.88, 14.56], [-6.02, 0.78, 14.56], [-8.2, 3.88, 14.56], [-4.37, 3.1, 15.91], [-6.55, 1.55, 15.91], [-6.02, 3.1, 15.91], [-8.2, 1.55, 15.91], [-4.36, 0.79, 17.27], [-6.54, 3.89, 17.27], [-6.02, 0.79, 17.28], [-8.19, 3.88, 17.26], [-4.36, 3.11, 18.58], [-6.54, 1.57, 18.63], [-6.01, 3.12, 18.62], [-8.2, 1.55, 18.62], [-4.35, 0.78, 20.02], [-6.54, 3.91, 20.03], [-6.03, 0.8, 20.03], [-8.19, 3.89, 19.97], [-4.49, 2.94, 21.0], [-6.65, 1.69, 21.28], [-5.98, 3.09, 21.3], [-8.23, 1.57, 21.35], [-0.11, 0.61, 6.72], [-2.29, 4.05, 6.72], [-1.61, 0.76, 6.54], [-3.79, 3.9, 6.54], [-17.46, 3.09, 7.8], [-2.18, 1.57, 7.8], [-1.65, 3.11, 7.83], [-3.83, 1.55, 7.84], [-0.0, 0.77, 9.21], [-2.19, 3.89, 9.21], [-1.65, 0.78, 9.19], [-3.83, 3.88, 9.19], [-0.0, 3.1, 10.53], [-2.18, 1.55, 10.53], [-1.65, 3.1, 10.53], [-3.83, 1.55, 10.53], [-0.0, 0.78, 11.88], [-2.18, 3.88, 11.88], [-1.65, 0.78, 11.88], [-3.83, 3.88, 11.88], [-0.0, 3.1, 13.22], [-2.18, 1.55, 13.22], [-1.65, 3.1, 13.22], [-3.83, 1.55, 13.22], [-0.0, 0.78, 14.56], [-2.18, 3.88, 14.56], [-1.65, 0.78, 14.56], [-3.83, 3.88, 14.56], [-0.0, 3.1, 15.91], [-2.18, 1.55, 15.91], [-1.65, 3.1, 15.91], [-3.83, 1.55, 15.91], [-0.01, 0.78, 17.25], [-2.18, 3.88, 17.27], [-1.66, 0.78, 17.27], [-3.83, 3.89, 17.25], [-0.0, 3.1, 18.56], [-2.18, 1.56, 18.64], [-1.65, 3.12, 18.63], [-3.84, 1.56, 18.61], [-17.47, 0.75, 19.97], [-2.15, 3.91, 20.04], [-1.64, 0.8, 20.02], [-3.82, 3.9, 19.97], [-0.03, 2.92, 21.01], [-2.24, 1.67, 21.35], [-1.52, 3.12, 21.34], [-3.79, 1.62, 21.26], [-13.21, 0.61, 6.72], [-15.39, 4.05, 6.72], [-14.71, 0.76, 6.54], [-16.89, 3.9, 6.54], [-13.1, 3.09, 7.8], [-15.28, 1.57, 7.8], [-14.74, 3.11, 7.83], [-16.93, 1.55, 7.84], [-13.1, 0.77, 9.21], [-15.29, 3.89, 9.21], [-14.75, 0.78, 9.19], [-16.93, 3.88, 9.19], [-13.1, 3.1, 10.53], [-15.28, 1.55, 10.53], [-14.75, 3.1, 10.53], [-16.93, 1.55, 10.53], [-13.1, 0.78, 11.88], [-15.28, 3.88, 11.88], [-14.75, 0.78, 11.88], [-16.93, 3.88, 11.88], [-13.1, 3.1, 13.22], [-15.28, 1.55, 13.22], [-14.75, 3.1, 13.22], [-16.93, 1.55, 13.22], [-13.1, 0.78, 14.56], [-15.28, 3.88, 14.56], [-14.75, 0.78, 14.56], [-16.93, 3.88, 14.56], [-13.1, 3.1, 15.91], [-15.28, 1.55, 15.91], [-14.75, 3.1, 15.91], [-16.93, 1.55, 15.91], [-13.1, 0.77, 17.25], [-15.29, 3.88, 17.24], [-14.75, 0.77, 17.24], [-16.94, 3.88, 17.24], [-13.11, 3.09, 18.55], [-15.29, 1.55, 18.56], [-14.75, 3.1, 18.56], [-16.94, 1.54, 18.57], [-13.11, 0.74, 19.96], [-15.27, 3.88, 19.95], [-14.74, 0.75, 19.92], [-16.91, 3.88, 19.91], [-13.19, 2.94, 21.05], [-15.37, 1.69, 21.06], [-14.69, 3.05, 21.18], [-16.87, 1.56, 21.2], [-8.58, 3.57, 43.83], [-7.19, 1.24, 43.39], [-4.72, 3.57, 43.12], [-11.06, 3.57, 42.77], [-9.7, 1.24, 41.88], [-6.74, 1.24, 40.48], [-5.35, 3.57, 39.63], [-11.63, 3.57, 39.32], [-9.18, 1.24, 39.06], [-7.81, 3.56, 38.2], [-4.92, 3.58, 36.71], [-12.29, 3.58, 35.85], [-9.84, 1.24, 35.58], [-7.39, 3.57, 35.32], [-6.03, 1.23, 34.46], [-11.87, 3.58, 32.98], [-10.5, 1.25, 32.11], [-8.05, 3.57, 31.84], [-5.6, 1.24, 31.58], [-12.97, 1.23, 30.72], [-10.08, 1.26, 29.24], [-8.72, 3.58, 28.37], [-6.25, 1.24, 28.16], [-12.54, 1.27, 27.79], [-11.15, 3.61, 26.95], [-8.17, 3.55, 25.58], [-6.77, 1.2, 24.73], [-13.13, 1.26, 24.28], [-10.61, 3.61, 24.07], [-9.1, 1.25, 23.4], [-17.31, 1.24, 43.83], [-15.92, 3.57, 43.39], [-13.45, 1.24, 43.12], [-2.33, 1.24, 42.77], [-0.97, 3.57, 41.88], [-15.47, 3.57, 40.48], [-14.09, 1.24, 39.63], [-2.9, 1.24, 39.32], [-0.44, 3.57, 39.06], [-16.55, 1.23, 38.2], [-13.66, 1.26, 36.71], [-3.56, 1.25, 35.85], [-1.11, 3.57, 35.58], [-16.12, 1.24, 35.32], [-14.76, 3.56, 34.46], [-3.13, 1.26, 32.98], [-1.77, 3.58, 32.11], [-16.78, 1.24, 31.84], [-14.33, 3.57, 31.58], [-4.24, 3.56, 30.72], [-1.35, 3.58, 29.24], [-17.45, 1.25, 28.37], [-15.0, 3.59, 28.04], [-3.82, 3.56, 27.82], [-2.46, 1.23, 27.02], [-16.95, 1.25, 25.49], [-15.67, 3.6, 24.5], [-4.5, 3.52, 24.29], [-2.06, 1.18, 24.18], [-0.82, 3.52, 23.51]], "largest_force_eV_per_A": 0.058}, "notes_on_the_results": {"warnings": ["In the slab of BaMg₂Sb₂, the elements' potentials have shifted from the bulk's by amounts that differ by 0.32 eV, and their mean places its edges."]}, "run_times": ["structure search with the learned potential PET-MAD and D3 (252 atoms): 561 s on 16 vCPUs (Intel Xeon).", "r²SCAN+rVV10 potentials and edges of a bulk crystal in our DFT code, 2 runs (4 to 5 atoms): 3 to 6 s each on 16 vCPUs (AMD EPYC).", "HSE06 band edges of a bulk crystal in our DFT code, 2 runs (4 to 5 atoms): 4 to 8 s each on 16 vCPUs (AMD EPYC).", "r²SCAN+rVV10 relaxation of a slab in our DFT code, 3 runs (60 to 252 atoms): 120 to 964 s each on 16 vCPUs (AMD EPYC, Intel Xeon).", "r²SCAN+rVV10 single point of a slab in our DFT code, 3 runs (60 to 252 atoms): 49 to 323 s each on 16 vCPUs (AMD EPYC, Intel Xeon)."]}